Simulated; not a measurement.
{"series": "Ordered monolayers: R = phenyl; bare β-Ga₂O₃(010), rebuilt into ridges; 1.46 molecules per nm²", "what_changes": "the head", "about": "These values are gathered from the members' own records, and the series may have further members that aren't given here. A pair of members is compared in the methods that have both. The methods disagree on it if two put it in opposite orders, each by more than any stated margin, and it's otherwise too close to tell if one is within that margin. Signs are counted likewise. A percentage is null where the mean size is within the margin. Agreement between methods doesn't show that they're right.", "quantities": [{"quantity": "the energy of the equation, per molecule, in eV", "methods_and_checks": ["Plane-wave PAW DFT in VASP 6.6.1, at 0 K with no vibrations. rev-vdW-DF2 relaxed the structures, and r²SCAN+rVV10, optB88-vdW and BEEF-vdW are single points on those. These calculations missed our marks against measured monolayers, as their changes of work function are off by 69 to 87%, mostly too negative, and their energies are unchecked. A second, harder search of 55 random layers found a packing over 0.1 eV lower for 3 of them, by up to 0.3 eV (16%). It moved their changes of work function, which depend strongly on the packing, by about 0.14 eV (12%) on average, and by up to 1.6 eV."], "members": [{"member": "R–COOH → RCOO* + H*", "note": "One of the face's Ga has moved by 1.0 Å under the layer, and the values include that change of the face.", "rev-vdW-DF2": -2.75, "r²SCAN+rVV10": -3.22, "optB88-vdW": -3.01, "BEEF-vdW": -2.24}, {"member": "R–NH₂ → RNH₂*", "rev-vdW-DF2": -1.82, "r²SCAN+rVV10": -2.04, "optB88-vdW": -1.99, "BEEF-vdW": -1.57}, {"member": "R–OH → RO* + H*", "note": "One of the face's Ga has moved by 1.2 Å under the layer, and the values include that change of the face.", "rev-vdW-DF2": -2.29, "r²SCAN+rVV10": -2.67, "optB88-vdW": -2.51, "BEEF-vdW": -1.84}, {"member": "R–PO(OH)₂ → RPO₃H* + H*", "note": "Protons moved as it relaxed. In each cell the molecules have given 2 to the face, where by the equation they give 1. The values are of the relaxed structure. One of the face's Ga has moved by 1.3 Å under the layer, and the values include that change of the face.", "rev-vdW-DF2": -4.17, "r²SCAN+rVV10": -4.83, "optB88-vdW": -4.45, "BEEF-vdW": -3.53}, {"member": "R–SH → RS* + H*", "rev-vdW-DF2": -2.18, "r²SCAN+rVV10": -2.51, "optB88-vdW": -2.33, "BEEF-vdW": -1.86}, {"member": "R–SO₃H → RSO₃* + H*", "rev-vdW-DF2": -3.15, "r²SCAN+rVV10": -3.72, "optB88-vdW": -3.44, "BEEF-vdW": -2.61}], "agreement": {"margin": 0.1, "all methods": {"on_each_member's_sign": {"agree": 6, "disagree": 0}, "on_each_pair's_order": {"agree": 14, "disagree": 0, "too_close_to_tell": 1}}, "r²SCAN+rVV10 against rev-vdW-DF2": {"on_each_member's_sign": {"agree": 6, "disagree": 0}, "on_each_pair's_order": {"agree": 15, "disagree": 0}, "mean_difference": -0.438, "mean_absolute_difference_as_percent_of_the_mean_size": 16.1, "mean_absolute_difference_in_changes_between_members_as_percent_of_their_mean_size": 19.9}, "optB88-vdW against rev-vdW-DF2": {"on_each_member's_sign": {"agree": 6, "disagree": 0}, "on_each_pair's_order": {"agree": 15, "disagree": 0}, "mean_difference": -0.228, "mean_absolute_difference_as_percent_of_the_mean_size": 8.4, "mean_absolute_difference_in_changes_between_members_as_percent_of_their_mean_size": 7.1}, "BEEF-vdW against rev-vdW-DF2": {"on_each_member's_sign": {"agree": 6, "disagree": 0}, "on_each_pair's_order": {"agree": 14, "disagree": 0, "too_close_to_tell": 1}, "mean_difference": 0.452, "mean_absolute_difference_as_percent_of_the_mean_size": 16.6, "mean_absolute_difference_in_changes_between_members_as_percent_of_their_mean_size": 17.7}}}, {"quantity": "the change of work function, in eV", "methods_and_checks": ["Plane-wave PAW DFT in VASP 6.6.1, at 0 K with no vibrations. rev-vdW-DF2 relaxed the structures, and r²SCAN+rVV10, optB88-vdW and BEEF-vdW are single points on those. These calculations missed our marks against measured monolayers, as their changes of work function are off by 69 to 87%, mostly too negative, and their energies are unchecked. A second, harder search of 55 random layers found a packing over 0.1 eV lower for 3 of them, by up to 0.3 eV (16%). It moved their changes of work function, which depend strongly on the packing, by about 0.14 eV (12%) on average, and by up to 1.6 eV."], "members": [{"member": "R–COOH → RCOO* + H*", "note": "One of the face's Ga has moved by 1.0 Å under the layer, and the values include that change of the face.", "rev-vdW-DF2": -1.45, "r²SCAN+rVV10": -1.49, "optB88-vdW": -1.46, "BEEF-vdW": -1.44}, {"member": "R–NH₂ → RNH₂*", "rev-vdW-DF2": -1.72, "r²SCAN+rVV10": -1.74, "optB88-vdW": -1.72, "BEEF-vdW": -1.72}, {"member": "R–OH → RO* + H*", "note": "One of the face's Ga has moved by 1.2 Å under the layer, and the values include that change of the face.", "rev-vdW-DF2": -1.33, "r²SCAN+rVV10": -1.35, "optB88-vdW": -1.33, "BEEF-vdW": -1.31}, {"member": "R–PO(OH)₂ → RPO₃H* + H*", "note": "Protons moved as it relaxed. In each cell the molecules have given 2 to the face, where by the equation they give 1. The values are of the relaxed structure. One of the face's Ga has moved by 1.3 Å under the layer, and the values include that change of the face.", "rev-vdW-DF2": -1.88, "r²SCAN+rVV10": -1.92, "optB88-vdW": -1.88, "BEEF-vdW": -1.85}, {"member": "R–SH → RS* + H*", "rev-vdW-DF2": -1.23, "r²SCAN+rVV10": -1.21, "optB88-vdW": -1.23, "BEEF-vdW": -1.19}, {"member": "R–SO₃H → RSO₃* + H*", "rev-vdW-DF2": -2.21, "r²SCAN+rVV10": -2.28, "optB88-vdW": -2.22, "BEEF-vdW": -2.2}], "agreement": {"margin": 0.3, "all methods": {"on_each_member's_sign": {"agree": 6, "disagree": 0}, "on_each_pair's_order": {"agree": 10, "disagree": 0, "too_close_to_tell": 5}}, "r²SCAN+rVV10 against rev-vdW-DF2": {"on_each_member's_sign": {"agree": 6, "disagree": 0}, "on_each_pair's_order": {"agree": 10, "disagree": 0, "too_close_to_tell": 5}, "mean_difference": -0.0283, "mean_absolute_difference_as_percent_of_the_mean_size": 2.1, "mean_absolute_difference_in_changes_between_members_as_percent_of_their_mean_size": 7.8}, "optB88-vdW against rev-vdW-DF2": {"on_each_member's_sign": {"agree": 6, "disagree": 0}, "on_each_pair's_order": {"agree": 10, "disagree": 0, "too_close_to_tell": 5}, "mean_difference": -0.00333, "mean_absolute_difference_as_percent_of_the_mean_size": 0.2, "mean_absolute_difference_in_changes_between_members_as_percent_of_their_mean_size": 1.2}, "BEEF-vdW against rev-vdW-DF2": {"on_each_member's_sign": {"agree": 6, "disagree": 0}, "on_each_pair's_order": {"agree": 10, "disagree": 0, "too_close_to_tell": 5}, "mean_difference": 0.0183, "mean_absolute_difference_as_percent_of_the_mean_size": 1.1, "mean_absolute_difference_in_changes_between_members_as_percent_of_their_mean_size": 4.0}}}]}